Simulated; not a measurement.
{"property": "migration barrier, by several methods", "host": "GaAs", "host_structure": "zinc-blende", "defect": "interstitial O", "charge": 0, "unpaired_electrons": 0, "definition": "The highest point of the lowest path that was found on which the guest can travel without end in at least one direction, counted from the defect's lowest form (a form is a relaxed local minimum), at a fixed charge and spin. As for diffusion in equilibrium, the path needn't pass through that form, though a guest that starts there has to get out of it first. The guest may take a host atom's site while that atom stays beside it (within 3.3 Å for the lowest form, unless the path has a lower one, and about 4.7 Å on the way, or 0.3 Å more in the larger cell). It leaves out the energy to form the defect, and any trapping at others. That path is r²SCAN's, for travel in all three dimensions. A rough first look in r²SCAN tried the charges +2, 0 and −2, and set aside +2, for which it had no lowest form that held its carriers. This one was taken as the lowest of the rest over part of the gap. It needn't be the stable one at a given Fermi level.", "in_every_method": "The structures are r²SCAN's, in fixed supercells on the host's r²SCAN lattice, and the other methods' values are at those. A method shares the doubts of those that it builds on. There is no zero-point, thermal or spin–orbit term, and the two functionals have no added dispersion term. The values are for supercells with no spin polarisation, and a state with opposite moments on two parts of the defect can be lower.", "check_against_measurements": "The measured barriers were of guests and vacancies, mostly in silicon, all under 2.1 eV, and none of a halogen. RPA+ and CCSD(T) came no nearer than r²SCAN. The search can miss a lower form or path, which no later method would mend, and a measured barrier can include trapping or be along a harder direction.", "methods": [{"method": "r²SCAN", "program": "dft", "how": "Plane-wave PAW DFT, on the host's r²SCAN lattice, with the supercell fixed and all atoms free. Forms were relaxed from many starts and joined by climbing-image elastic bands, in r²SCAN at 420 eV, in 64 sites with 2×2×2 k-points. The search then went on from its low forms and hops in 216 sites with one mean-value k-point. In all it took 65 relaxations and 49 bands in r²SCAN. r²SCAN's barrier is from single points on the deciding structures, at 520 eV with 2×2×2 k-points. Those runs were made earlier, and aren't among the times below.", "known_error": "It missed 20 measured barriers in covalent semiconductors by 0.11 eV on average (at worst 0.75 too low).", "barrier_eV": 1.64}, {"method": "HSE06", "program": "dft", "how": "r²SCAN's value, plus the change from r²SCAN to HSE06 in self-consistent single points, in 64 sites at 520 eV with 2×2×2 k-points.", "known_error": "It missed 20 measured barriers in covalent semiconductors by 0.14 eV on average (at worst 0.76 too low).", "barrier_eV": 1.79}, {"method": "RPA+ on r²SCAN's orbitals", "program": "dft", "how": "r²SCAN's value, plus the change from r²SCAN to exact exchange with random-phase correlation and a local short-range correction, evaluated once on r²SCAN's orbitals. That is for the whole cell of 64 sites at 500 eV, without the cores' correlation, at the one k-point (½, ½, 0).", "known_error": "It missed 19 measured barriers in covalent semiconductors by 0.11 eV on average (at worst 0.78 too low). Another k-point moved its change by up to 0.24 eV in a test with a small gap, and by 0.03 or less in four others.", "barrier_eV": 1.65, "each_run_with_its_scf": ["36.8 minutes on 32 vCPUs, with 25 GiB", "31.8 minutes on 32 vCPUs, with 25 GiB"]}, {"method": "RPA+ on HSE06's orbitals", "program": "dft", "how": "HSE06's value, plus the change from HSE06 to exact exchange with random-phase correlation and a local short-range correction, evaluated once on HSE06's orbitals. That is for the whole cell of 64 sites at 500 eV, without the cores' correlation, at the one k-point (½, ½, 0).", "known_error": "It missed 20 measured barriers in covalent semiconductors by 0.11 eV on average (at worst 0.77 too low). Other k-points moved its change by up to 0.05 eV in five hops in Si and Ge.", "barrier_eV": 1.67, "each_run_with_its_scf": ["44.5 minutes on 32 vCPUs, with 32 GiB", "39.9 minutes on 32 vCPUs, with 32 GiB"]}, {"method": "CCSD(T) embedded in RPA+", "program": "dft", "how": "The value in RPA+ on HSE06's orbitals, plus the change when coupled cluster with singles, doubles and perturbative triples replaces it for 52 electrons on and around 1 O, 1 Ga and 2 As, in the same cell and at the same k-point. It keeps about 8 to 11 virtual natural orbitals for each occupied one, with an MP2 correction for more. The rest of the crystal stays in RPA+.", "known_error": "It missed 20 measured barriers in covalent semiconductors by 0.11 eV on average (at worst 0.73 too low). A larger region or more virtual orbitals moved it by up to 0.03 eV in five simple closed-shell hops.", "doubts": ["Some of these results are doubtful; see the notes after them."], "barrier_eV": 1.7, "each_run_with_its_scf_and_rpa": ["87.4 minutes on 32 vCPUs, with 40 GiB", "82.5 minutes on 32 vCPUs, with 38 GiB"], "notes_on_the_results": {"doubts": ["The region's orbitals weren't clearly set apart from the rest in both structures, so the two regions may not be alike."]}}], "warnings_in_those_runs": {"correlation_precision": "With these settings, the correlated method runs partly below double precision."}, "structures": {"about": "r²SCAN's places in the smaller cell, in Å, of the atoms near the change, at the minimum and then at the saddle, where like atoms are paired by nearness. The saddle needn't lie beside the minimum, so the arrows needn't show a single hop, and an atom's periodic image may be nearer to the guest than the place that is shown. A star marks CCSD(T)'s region.", "unit_cell_ang": [[5.667, 0.0, 0.0], [0.0, 5.667, 0.0], [0.0, 0.0, 5.667]], "supercell_ang": [[0.0, -11.334, 0.0], [-11.334, 0.0, 0.0], [0.0, 0.0, -11.334]], "atoms": ["O* 0.00 0.00 0.00 → 0.37 0.03 -0.55", "Ga* 0.62 -1.50 -0.80 → 0.37 -1.76 -0.56", "As* -1.29 0.40 1.12 → -1.15 0.20 0.97", "As* 1.94 0.04 -2.13 → 1.88 0.20 -2.07", "As -1.06 -2.77 -1.99 → -1.12 -2.86 -2.03", "As 1.82 -2.80 0.86 → 1.85 -2.86 0.93", "Ga 0.32 1.64 2.44 → 0.33 1.53 2.32", "Ga -2.61 1.61 -0.52 → -2.51 1.53 -0.52", "Ga 3.17 1.46 -0.57 → 3.24 1.53 -0.59", "Ga 0.39 1.46 -3.37 → 0.40 1.53 -3.42"]}, "run_times": ["r²SCAN single point, in the DFT code, 2 runs (65 atoms): 24 to 28 s each on 16 vCPUs (AMD EPYC).", "HSE06 single point, in the DFT code, 2 runs (65 atoms): 175 to 177 s each on 16 vCPUs (AMD EPYC).", "RPA+ single point on r²SCAN's orbitals, in the DFT code, 2 runs (65 atoms): 1,907 to 2,207 s each on 32 vCPUs (AMD EPYC).", "RPA+ single point on HSE06's orbitals, in the DFT code, 2 runs (65 atoms): 2,393 to 2,673 s each on 32 vCPUs (AMD EPYC).", "CCSD(T) within RPA+ single point on HSE06's orbitals, in the DFT code, 2 runs (65 atoms): 4,952 to 5,244 s each on 32 vCPUs (AMD EPYC)."]}